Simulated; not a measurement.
{"material": "Pm-3m YMg(100) on P4₃2₁2 SiO₂(101)", "family": "metals on semiconductors and insulators", "design": {"substrate": "SiO2 P4_32_12", "film": "YMg", "fit": 1}, "method": "One abrupt interface between two stoichiometric slabs in vacuum, at 0 K, with the film strained to the substrate. Indices are on the axes of each space group's standard setting. Each crystal was relaxed beforehand in r²SCAN+rVV10 in VASP. The learned potential PET-MAD ranked its faces and endings, and with D3 chose the arrangement, and but for magnetic metals and some other magnets set the film's thinning and inner displacements and each slab's far face, which DFT holds as they are. r²SCAN+rVV10 in our DFT code (PAW, 480 eV, dipole correction) relaxed up to 6 Å on each side of the interface, and the same atoms of each slab alone, for up to three pairs of endings. The values are those of the pair with the highest work of separation less the cost of its two cuts, which is the potential's less what the bare slabs gain in DFT. Band edges are those of the unstrained bulk crystals in HSE06, plus any spin–orbit shift from r²SCAN in VASP, lined up by the atoms' potentials in each slab's middle, and followed to the interface along any field there.", "check_against_measurements": {"summary": "The barriers were compared with published measurements on 249 pairs, whatever face was measured and with a pair's two barriers related by its measured gap, and were 0.45 eV off for electrons and 0.53 for holes (root mean square), with the largest misses on wide gaps. Their differences between two substrates under one metal beat predicting none, though for electrons only narrowly without the gaps of over 5 eV, but those between two metals on one substrate didn't: they were 0.44 eV off against 0.38, though 70% of those measured at 0.2 eV or more had the right sign. The works were compared with those of 62 pairs, mostly from liquid drops on ceramics or glass and then raised by 28% (the median by which the solid metals' calculated surface energies exceed their liquids' measured surface tensions), and were 0.76 J/m² too high on average, most of all on nitrides, SiC and diamond, and their differences were worse than predicting none (1.04 against 0.54 J/m²). The dipole is unchecked. Where two metals' barriers were calculated to differ by 0.65 eV or more, the measured difference was typically a third of that, so a ranking of metals is the calculation's, and may not hold in real contacts. The 25 electron barriers that were calculated at 0.6 eV or less, with 1.5 eV or more for holes, were 0.5 eV too low on average. About a fifth of the library was added after this comparison: most of its magnets, ordered alloys and semimetals, every crystal of over 24 atoms, and those with Pr, Nd or a noble gas. Eleven electron barriers with those metals, seven of them Cr's, were then 0.77 eV off, or 0.43 without Cr on BN, which was 2.2 eV too low. Three more were stopped unfinished.", "properties": {"electron barrier": {"bar": "missed, with an error in a change of substrate of 0.63 eV, against a bar of 0.40 and 1.31 for predicting no change", "least_change_taken_as_resolved": "0.65 eV"}, "hole barrier": {"bar": "missed, with an error in a change of substrate of 0.80 eV, against a bar of 0.40 and 1.71 for predicting no change", "least_change_taken_as_resolved": "0.8 eV"}}, "failed": {"a barrier's change between two metals on one substrate": "an error of 0.44 eV, against a bar of 0.40 and 0.38 for predicting no change", "work of separation": "an error in a change of 1.04 J/m², against a bar of 0.45 and 0.54 for predicting no change"}}, "known_limit": "Against measurements of liquid metals on crystals with a gap, this method's works of separation did worse than predicting no change. They are those of ideal, clean faces, and can be many times the measured ones, above all on diamond, SiC and nitrides.", "warnings": ["Only those faces of SiO₂ that have small cells were tried, so it may have one of lower energy.", "This form of SiO₂ is keatite, and not cristobalite.", "Nothing tests how far the two crystals would react in time, or whether this interface could be grown. Other faces, endings or oxygen contents can give very different values."], "caution": "Some of these results are doubtful; see the notes after them.", "substrate": {"formula": "SiO2", "space_group": "P4_32_12", "lattice_lengths_A": [7.518, 7.518, 8.595], "face": "(101)", "cells_in_the_ending": 1, "outer_planes_before_relaxing": "SiO₂, O₂ at 0.5 Å, Si₃O₃ at 0.9 Å, O₂ at 1.7 Å", "on_the_relaxed_bare_face": "each element's outermost atom lies at a depth of 0.0 Å for O and 0.9 Å for Si", "hse06_gap_eV": 7.59, "r2scan_rvv10_gap_without_spin_orbit_coupling_eV": 6.26, "spin_orbit_coupling_included": false, "bare_ionisation_energy_eV": 9.54, "bare_electron_affinity_eV": 1.95}, "film": {"formula": "YMg", "space_group": "Pm-3m", "lattice_lengths_A": [3.802, 3.802, 3.802], "face": "(100)", "cells_in_the_ending": 1, "outer_planes_before_relaxing": "Y, Mg at 1.9 Å", "on_the_relaxed_bare_face": "each element's outermost atom lies at a depth of 0.0 Å for Y and 1.8 Å for Mg", "note": "The lattice lengths are the unstrained crystal's, and the bare levels the strained film's.", "bare_work_function_eV": 3.03}, "fit": "6 cells of YMg(100) on 1 of SiO₂(101), with [010] along [010], in 85.8 Å² and 192 atoms; the film is strained by +0.1% and −1.1% in the plane and +0.7% along its normal", "values": {"electron_barrier_eV": 2.06, "hole_barrier_eV": 5.53, "work_of_separation_J_per_m2": 2.37, "shortest_distance_across_A": 2.24, "interface_dipole_eV": -0.98}, "standard_errors": {}, "definitions": {"electron_barrier_eV": "The substrate's conduction edge less the Fermi level.", "hole_barrier_eV": "The Fermi level less the substrate's valence edge.", "work_of_separation_J_per_m2": "The energy to part the interface into two relaxed slabs, with the film still strained.", "shortest_distance_across_A": "The shortest distance between an atom of the substrate and one of the film.", "interface_dipole_eV": "How far joining raises the film's levels against the substrate's, from where a common vacuum level puts them."}, "search": ["the learned potential PET-MAD, with D3's dispersion, relaxed 32 placings of 2 pairs of endings, and has a work of separation of 2.54 J/m² for this one", "SiO₂ ends, before relaxing and in one cell of its face, in SiO₂, O₂ at 0.5 Å, Si₃O₃ at 0.9 Å, O₂ at 1.7 Å", "YMg ends, before relaxing and in one cell of its face, in Y, Mg at 1.9 Å"], "other_endings": ["in the same DFT with YMg ending in Mg, Y at 1.9 Å, which ranks 0.63 J/m² behind: electron barrier 2.15 eV, hole barrier 5.45 eV, dipole −0.51 eV and work of separation 1.73 J/m², with a bare work function of 3.58 eV for YMg and Mg–O nearest across (its joined cell's furthest atom, of Mg, moved 1.70 Å; less sure, for states deep in a bare slab's gap, a rearranged joined cell and a rearranged bare slab)"], "bonding": "shortest distance across 2.24 Å (Y–O, the film's atom first); contacts within 1.17 times their covalent radii and 0.7 Å of both atoms' shortest: Y–O 10.5 per nm² at 2.24–2.66 Å, Y–Si 3.5 per nm² at 2.75–2.98 Å", "structure": {"cell_A": [[7.518, 0.0, 0.0], [0.0, 11.419, 0.0], [0.0, 0.0, 50.4]], "symbols": "Si O O O O O Si O Si O Si O O O O Si O Si Si O Si O O O O Si O Si O Si O O O O O Si Si O O O O O Si O Si O Si O O O O Si O Si Si O Si O O O O Si O Si O Si O O O O O Si Si O O O O O Si O Si O Si O O O O Si O Si Si O Si O O O O Si O Si O Si O O O O O Si Si O O O O O Si O Si O Si O O O O Si O Si Si O Si O O O O Si O Si O Si O O O O O Si Mg Y Mg Y Mg Y Mg Y Mg Y Mg Y Mg Y Mg Y Mg Y Mg Y Mg Y Mg Y Mg Y Mg Y Mg Y Mg Y Mg Y Mg Y Mg Y Mg Y Mg Y Mg Y Mg Y Mg Y", "substrate_atoms": 144, "positions_from_the_learned_potential_A": [[5.94, 5.52, 7.87], [4.08, 2.35, 7.92], [7.36, 4.93, 7.43], [4.8, 4.95, 6.89], [0.72, 2.55, 7.77], [2.49, 4.57, 7.89], [0.65, 1.1, 8.33], [6.12, 7.07, 8.18], [3.98, 3.88, 7.85], [2.8, 8.74, 7.87], [1.0, 4.13, 8.19], [1.96, 0.38, 8.73], [6.76, 0.43, 8.39], [6.47, 9.44, 9.36], [4.43, 11.13, 9.48], [6.85, 7.88, 9.43], [5.06, 4.58, 9.21], [2.39, 8.38, 9.33], [6.0, 10.95, 9.58], [0.72, 4.33, 9.73], [2.89, 11.15, 9.95], [0.91, 7.64, 9.51], [2.28, 9.73, 10.32], [3.45, 7.43, 10.19], [6.14, 7.19, 10.7], [4.95, 4.21, 10.9], [6.56, 0.23, 10.93], [0.46, 4.17, 11.3], [2.7, 0.74, 11.19], [4.6, 7.08, 11.24], [6.41, 3.81, 11.43], [4.38, 5.52, 11.63], [1.31, 2.9, 11.79], [3.93, 3.03, 11.25], [0.86, 5.54, 11.99], [2.74, 2.15, 11.95], [6.62, 11.34, 12.54], [4.64, 7.94, 12.58], [0.44, 10.48, 12.79], [5.31, 10.48, 12.9], [0.94, 7.96, 13.17], [2.87, 9.75, 13.35], [0.9, 6.37, 13.38], [6.64, 1.25, 13.43], [4.4, 9.27, 13.45], [2.82, 1.84, 13.52], [1.32, 9.45, 13.64], [2.21, 5.9, 14.19], [7.08, 6.01, 14.2], [6.49, 3.5, 14.71], [4.65, 5.35, 14.85], [6.88, 1.94, 14.86], [4.78, 8.91, 14.97], [2.44, 2.11, 15.06], [6.2, 5.03, 15.11], [1.02, 9.64, 15.21], [3.12, 5.19, 15.31], [0.89, 1.78, 15.32], [2.73, 3.64, 15.47], [3.32, 1.13, 15.98], [5.97, 1.24, 15.99], [5.08, 9.1, 16.54], [6.58, 5.3, 16.65], [0.64, 9.28, 16.73], [2.88, 5.88, 16.74], [4.66, 0.76, 16.79], [6.63, 8.8, 16.83], [4.7, 10.59, 17.01], [1.55, 8.07, 17.28], [4.2, 8.07, 17.39], [0.88, 10.61, 17.6], [2.86, 7.21, 17.64], [6.62, 4.87, 18.2], [4.64, 1.47, 18.23], [0.44, 4.01, 18.45], [5.31, 4.01, 18.56], [0.94, 1.49, 18.82], [2.87, 3.28, 19.01], [0.9, 11.32, 19.04], [6.64, 6.2, 19.09], [4.4, 2.8, 19.11], [2.82, 6.79, 19.18], [1.32, 2.98, 19.3], [2.21, 10.84, 19.85], [7.08, 10.95, 19.86], [6.49, 8.45, 20.37], [4.65, 10.3, 20.51], [6.88, 6.89, 20.52], [4.78, 2.44, 20.63], [2.44, 7.06, 20.72], [6.2, 9.98, 20.77], [1.02, 3.17, 20.87], [3.12, 10.14, 20.97], [0.89, 6.73, 20.98], [2.73, 8.59, 21.13], [3.32, 6.08, 21.63], [5.97, 6.19, 21.65], [5.08, 2.63, 22.2], [6.58, 10.24, 22.31], [0.64, 2.81, 22.39], [2.88, 10.83, 22.4], [4.66, 5.71, 22.45], [6.63, 2.34, 22.49], [4.7, 4.13, 22.67], [1.55, 1.6, 22.93], [4.2, 1.6, 23.05], [0.88, 4.14, 23.26], [2.86, 0.74, 23.3], [6.37, 9.47, 23.67], [4.54, 6.36, 23.95], [7.48, 8.29, 23.76], [4.85, 8.92, 23.5], [0.85, 6.05, 24.86], [2.54, 8.06, 24.46], [0.86, 4.45, 24.85], [6.52, 10.43, 24.95], [4.13, 7.84, 24.43], [2.79, 0.35, 24.87], [1.02, 7.64, 24.77], [2.18, 3.83, 25.57], [7.1, 3.86, 25.68], [6.3, 1.37, 26.04], [4.63, 3.35, 26.38], [6.8, 11.28, 26.27], [4.84, 8.17, 25.86], [2.41, 0.27, 26.41], [6.17, 2.89, 26.58], [0.62, 8.22, 26.25], [3.08, 3.25, 26.78], [0.85, 11.3, 26.66], [2.65, 1.71, 27.19], [3.34, 10.62, 27.18], [6.03, 10.71, 27.61], [4.81, 7.53, 27.31], [6.53, 2.89, 28.19], [0.36, 7.36, 27.57], [2.82, 4.1, 28.17], [4.49, 10.47, 28.39], [6.28, 7.01, 27.82], [4.48, 8.67, 28.49], [1.12, 5.93, 27.56], [3.74, 6.34, 27.24], [0.77, 8.22, 28.87], [2.6, 5.79, 28.31], [0.88, 6.39, 43.51], [6.52, 8.29, 41.55], [0.88, 6.39, 39.63], [6.52, 8.29, 37.74], [0.88, 6.39, 35.82], [6.52, 8.35, 33.91], [0.75, 6.32, 32.1], [6.44, 8.33, 30.12], [0.88, 2.58, 43.51], [6.52, 4.48, 41.55], [0.88, 2.58, 39.63], [6.52, 4.49, 37.74], [0.88, 2.58, 35.82], [6.51, 4.44, 33.95], [0.72, 2.45, 31.96], [6.59, 4.37, 29.89], [0.88, 10.19, 43.51], [6.52, 0.68, 41.55], [0.88, 10.19, 39.63], [6.52, 0.68, 37.74], [0.88, 10.19, 35.82], [6.52, 0.65, 34.02], [0.78, 10.41, 31.88], [6.4, 0.92, 29.59], [4.64, 6.39, 43.51], [2.76, 8.29, 41.55], [4.64, 6.39, 39.63], [2.76, 8.29, 37.74], [4.64, 6.39, 35.82], [2.75, 8.32, 33.82], [4.77, 6.35, 32.05], [2.63, 8.22, 30.12], [4.64, 2.58, 43.51], [2.76, 4.48, 41.55], [4.64, 2.58, 39.63], [2.76, 4.49, 37.74], [4.64, 2.58, 35.82], [2.76, 4.46, 33.98], [4.82, 2.46, 32.0], [2.83, 4.34, 30.59], [4.64, 10.19, 43.51], [2.76, 0.68, 41.55], [4.64, 10.19, 39.63], [2.76, 0.68, 37.74], [4.64, 10.19, 35.82], [2.75, 0.71, 33.89], [4.68, 10.36, 31.93], [2.82, 0.77, 29.98]], "relaxed_positions_A": [[5.94, 5.52, 7.87], [4.08, 2.35, 7.92], [7.36, 4.93, 7.43], [4.8, 4.95, 6.89], [0.72, 2.55, 7.77], [2.49, 4.57, 7.89], [0.65, 1.1, 8.33], [6.12, 7.07, 8.18], [3.98, 3.88, 7.85], [2.8, 8.74, 7.87], [1.0, 4.13, 8.19], [1.96, 0.38, 8.73], [6.76, 0.43, 8.39], [6.47, 9.44, 9.36], [4.43, 11.13, 9.48], [6.85, 7.88, 9.43], [5.06, 4.58, 9.21], [2.39, 8.38, 9.33], [6.0, 10.95, 9.58], [0.72, 4.33, 9.73], [2.89, 11.15, 9.95], [0.91, 7.64, 9.51], [2.28, 9.73, 10.32], [3.45, 7.43, 10.19], [6.14, 7.19, 10.7], [4.95, 4.21, 10.9], [6.56, 0.23, 10.93], [0.46, 4.17, 11.3], [2.7, 0.74, 11.19], [4.6, 7.08, 11.24], [6.41, 3.81, 11.43], [4.38, 5.52, 11.63], [1.31, 2.9, 11.79], [3.93, 3.03, 11.25], [0.86, 5.54, 11.99], [2.74, 2.15, 11.95], [6.62, 11.34, 12.54], [4.64, 7.94, 12.58], [0.44, 10.48, 12.79], [5.31, 10.48, 12.9], [0.94, 7.96, 13.17], [2.87, 9.75, 13.35], [0.9, 6.37, 13.38], [6.64, 1.25, 13.43], [4.4, 9.27, 13.45], [2.82, 1.84, 13.52], [1.32, 9.45, 13.64], [2.21, 5.9, 14.19], [7.08, 6.01, 14.2], [6.49, 3.5, 14.71], [4.65, 5.35, 14.85], [6.88, 1.94, 14.86], [4.78, 8.91, 14.97], [2.44, 2.11, 15.06], [6.2, 5.03, 15.11], [1.02, 9.64, 15.21], [3.12, 5.19, 15.31], [0.89, 1.78, 15.32], [2.73, 3.64, 15.47], [3.32, 1.13, 15.98], [5.97, 1.24, 15.99], [5.08, 9.1, 16.54], [6.58, 5.3, 16.65], [0.64, 9.28, 16.73], [2.88, 5.88, 16.74], [4.66, 0.76, 16.79], [6.63, 8.8, 16.83], [4.7, 10.59, 17.01], [1.55, 8.07, 17.28], [4.2, 8.07, 17.39], [0.88, 10.61, 17.6], [2.86, 7.21, 17.64], [6.62, 4.87, 18.2], [4.64, 1.47, 18.23], [0.44, 4.01, 18.45], [5.31, 4.01, 18.56], [0.94, 1.49, 18.82], [2.87, 3.28, 19.01], [0.9, 11.32, 19.04], [6.64, 6.2, 19.09], [4.4, 2.8, 19.11], [2.82, 6.79, 19.18], [1.32, 2.98, 19.3], [2.21, 10.84, 19.85], [7.08, 10.95, 19.86], [6.49, 8.45, 20.37], [4.65, 10.3, 20.51], [6.88, 6.89, 20.52], [4.78, 2.44, 20.63], [2.44, 7.06, 20.72], [6.2, 9.98, 20.77], [1.02, 3.17, 20.87], [3.12, 10.14, 20.97], [0.89, 6.73, 20.98], [2.73, 8.59, 21.13], [3.32, 6.08, 21.63], [5.97, 6.19, 21.65], [5.08, 2.63, 22.2], [6.58, 10.24, 22.31], [0.64, 2.81, 22.39], [2.88, 10.83, 22.4], [4.66, 5.71, 22.45], [6.63, 2.34, 22.49], [4.7, 4.13, 22.67], [1.55, 1.6, 22.93], [4.2, 1.6, 23.05], [0.88, 4.14, 23.26], [2.86, 0.74, 23.3], [6.36, 9.49, 23.69], [4.55, 6.37, 23.93], [7.49, 8.32, 23.77], [4.86, 8.92, 23.48], [0.82, 6.07, 24.82], [2.54, 8.05, 24.44], [0.88, 4.47, 24.85], [6.49, 10.46, 24.97], [4.13, 7.85, 24.44], [2.77, 0.31, 24.84], [1.02, 7.65, 24.79], [2.25, 3.91, 25.54], [7.14, 3.85, 25.67], [6.31, 1.39, 26.03], [4.67, 3.38, 26.37], [6.8, 11.29, 26.3], [4.86, 8.18, 25.86], [2.41, 0.28, 26.4], [6.21, 2.9, 26.61], [0.64, 8.22, 26.27], [3.11, 3.29, 26.75], [0.86, 11.3, 26.65], [2.64, 1.76, 27.06], [3.38, 10.63, 27.1], [6.03, 10.72, 27.64], [4.78, 7.58, 27.34], [6.58, 2.89, 28.19], [0.35, 7.37, 27.6], [2.85, 4.13, 28.14], [4.44, 10.55, 28.39], [6.26, 7.06, 27.81], [4.46, 8.73, 28.48], [1.09, 5.94, 27.55], [3.65, 6.44, 27.22], [0.78, 8.22, 28.9], [2.57, 5.81, 28.33], [0.94, 6.34, 43.63], [6.58, 8.24, 41.67], [0.94, 6.34, 39.75], [6.58, 8.24, 37.86], [0.94, 6.34, 35.95], [6.6, 8.25, 34.02], [0.82, 6.26, 32.13], [6.43, 8.34, 30.13], [0.94, 2.53, 43.63], [6.58, 4.44, 41.67], [0.94, 2.53, 39.75], [6.58, 4.44, 37.86], [0.94, 2.53, 35.95], [6.57, 4.4, 34.1], [0.76, 2.45, 32.08], [6.64, 4.31, 29.95], [0.94, 10.15, 43.63], [6.58, 0.63, 41.67], [0.94, 10.15, 39.75], [6.58, 0.63, 37.86], [0.94, 10.15, 35.95], [6.57, 0.61, 34.13], [0.8, 10.3, 32.02], [6.45, 0.92, 29.69], [4.7, 6.34, 43.63], [2.82, 8.24, 41.67], [4.7, 6.34, 39.75], [2.82, 8.24, 37.86], [4.7, 6.34, 35.95], [2.83, 8.26, 33.89], [4.82, 6.29, 32.07], [2.65, 8.18, 30.19], [4.7, 2.53, 43.63], [2.82, 4.44, 41.67], [4.7, 2.53, 39.75], [2.82, 4.44, 37.86], [4.7, 2.53, 35.95], [2.83, 4.42, 34.06], [4.92, 2.46, 32.13], [2.94, 4.23, 30.56], [4.7, 10.15, 43.63], [2.82, 0.63, 41.67], [4.7, 10.15, 39.75], [2.82, 0.63, 37.86], [4.7, 10.15, 35.95], [2.82, 0.69, 34.03], [4.79, 10.26, 32.09], [2.9, 0.7, 30.31]], "largest_force_eV_per_A": 0.058}, "notes_on_the_results": {"warnings": ["Alone, the slab of SiO₂ has states deep in its gap, as a face that isn't fully reconstructed does. Its bare levels, the dipole and the work may therefore be far from a real surface's, and so may the line-up where the crystals hardly bond.", "The joined cell has rearranged, moving an atom of O in SiO₂ by 1.6 Å, and another search could end elsewhere.", "Alone, the slab of SiO₂ has rearranged, moving an atom of O by 2.7 Å. Its bare levels are that slab's, and the work is measured against it."]}, "run_times": ["structure search with the learned potential PET-MAD and D3 (192 atoms): 878 s on 16 vCPUs (AMD EPYC).", "r²SCAN+rVV10 potentials and edges of a bulk crystal in our DFT code (36 atoms): 17 s on 16 vCPUs (Intel Xeon).", "HSE06 band edges of a bulk crystal in our DFT code (36 atoms): 9 s on 60 vCPUs (AMD EPYC).", "r²SCAN+rVV10 relaxation of a slab in our DFT code, 5 runs (48 to 192 atoms): 32 to 1,231 s each on 16 vCPUs (AMD EPYC, Intel Xeon).", "r²SCAN+rVV10 single point of a slab in our DFT code, 5 runs (48 to 192 atoms): 77 to 2,557 s each on 16 vCPUs (Intel Xeon)."]}